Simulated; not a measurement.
{"series": "Pairs of Zn on a site of Sn with a defect on a site of Sn in rutile SnO2, at the charge 0", "what_changes": "the partner", "about": "These values are gathered from the members' own records, and the series may have further members that aren't given here. A pair of members is compared in the methods that have both. The methods disagree on it if two put it in opposite orders, each by more than any stated margin, and it's otherwise too close to tell if one is within that margin. Signs are counted likewise. A percentage is null where the mean size is within the margin. Agreement between methods doesn't show that they're right.", "quantities": [{"quantity": "the relaxation volume, in Å³", "methods_and_checks": ["Plane-wave PAW DFT, from supercells' stresses, with each method on its own lattice. Against measurements, and as a share of their mean size, HSE06 missed the volumes of 12 dopants in Si, Ge, GaAs and diamond by 20% on average, the pressure shifts of 16 levels in Si, Ge, GaAs and InP by 19%, and the traceless dipoles of 6 defects in Si and diamond by 26%, with every clear sign right. Most of those levels' shifts are largely the band's own. No other host was checked, and so no oxide or nitride."], "members": [{"member": "Nb on a site of Sn", "HSE06": 0.4, "DD-r²SCAN": 0.5, "HSEsol": -0.1}, {"member": "Sb on a site of Sn", "HSE06": -0.8, "DD-r²SCAN": -1.1, "HSEsol": -1.3}, {"member": "Ta on a site of Sn", "HSE06": 0.3, "DD-r²SCAN": 0.4, "HSEsol": -0.1}], "agreement": {"margin": 0.7, "all methods": {"on_each_member's_sign": {"agree": 1, "disagree": 0, "too_close_to_tell": 2}, "on_each_pair's_order": {"agree": 2, "disagree": 0, "too_close_to_tell": 1}}, "DD-r²SCAN against HSE06": {"on_each_member's_sign": {"agree": 1, "disagree": 0, "too_close_to_tell": 2}, "on_each_pair's_order": {"agree": 2, "disagree": 0, "too_close_to_tell": 1}, "mean_difference": -0.0333, "mean_absolute_difference_as_percent_of_the_mean_size": null, "mean_absolute_difference_in_changes_between_members_as_percent_of_their_mean_size": 33.3}, "HSEsol against HSE06": {"on_each_member's_sign": {"agree": 1, "disagree": 0, "too_close_to_tell": 2}, "on_each_pair's_order": {"agree": 2, "disagree": 0, "too_close_to_tell": 1}, "mean_difference": -0.467, "mean_absolute_difference_as_percent_of_the_mean_size": null, "mean_absolute_difference_in_changes_between_members_as_percent_of_their_mean_size": 8.3}}}]}